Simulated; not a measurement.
{"formula": "Ca2MnN3", "space_group": "P-1", "property": "effective masses", "method": {"name": "r²SCAN without spin–orbit coupling or phonons, as the bare bands' conductivity masses, averaged over each edge's carriers at 300 K", "program": "The DFT code and BoltzTraP2 26.3.1", "known_error": "We have no test on magnets, whose masses depend strongly on the functional."}, "notes": ["A carrier's mass is the harmonic mean over directions.", "The distance to the next band is the least at one k-point, among the states within 0.1 eV of the edge.", "The moments are held in their order, which a real crystal may have lost at 300 K. Another order, even of nearly the same energy, can halve or double a heavy mass.", "Coordinates of k are in the reciprocal axes of the conventional cell.", "The remaining notes are on the crystal's structure and ground state.", "r²SCAN can choose the wrong magnetic order, or give one to a crystal that really has none."], "caution": "Some of these results are doubtful; see the notes after them.", "values": {"electron_mass_mₑ": 2.4, "electron_masses_by_direction_mₑ": {"at 16° from the normal to the ac plane": 1.1, "at 12° from [101]": 3.6, "at 16° from [10−1]": 10}, "electron_density_of_states_mass_mₑ": 4.9, "effective_density_of_conduction_states_at_300_K_per_cm3": 2.7e+20, "conduction_bottom_at": "zone-boundary point k = (0, 0.5, 0.5)", "distance_to_the_next_conduction_band_of_its_spin_eV": 0.09, "hole_mass_mₑ": 2.4, "hole_masses_by_direction_mₑ": {"at 8° from b": 1.3, "at 15° from the normal to the bc plane": 2.6, "at 3° from the normal to the ab plane": 13}, "hole_density_of_states_mass_mₑ": 4.3, "effective_density_of_valence_states_at_300_K_per_cm3": 2.2e+20, "valence_top_at": "zone-boundary point k = (0, 0.5, 0)", "distance_to_the_next_valence_band_of_its_spin_eV": 0.86}, "structure": {"cell": {"a": 5.399, "b": 5.69, "c": 6.268, "alpha": 73.68, "beta": 69.56, "gamma": 64.33}, "sites": [["Ca", "2i", 0.0807, 0.1911, 0.1616], ["Ca", "2i", 0.3454, 0.554, 0.2971], ["Mn", "2i", 0.3545, 0.0614, 0.6845], ["N", "2i", 0.1289, 0.3746, 0.7416], ["N", "2i", 0.304, 0.916, 0.4829], ["N", "2i", 0.3795, 0.8301, 0.9244]], "relaxed_in": "r²SCAN", "starting_structure": "a guess, made by putting other elements into another crystal's structure, and relaxing or resizing it with learned potentials"}, "ground_state": {"method": "r²SCAN", "program": "dft", "energy_above_hull_meV_per_atom": 0, "magnetic_order": "antiferromagnetic"}, "notes_on_the_results": {"notes": ["HSE06 puts the valence top at zone-boundary point k = (0, 0.5, 0.5), so the holes' masses may differ from these.", "The gap of these bands, 0.53 eV, is well under HSE06's, 1.69, but HSE06 can overstate the gaps of such compounds, so either may be the nearer.", "The real crystal may be a metal, without these band edges.", "The remaining notes are on the crystal's structure and ground state.", "Without a U, the gap in r²SCAN of a compound with moments on an open d shell can be several times too narrow."]}, "run_times": {"this_property": ["r²SCAN single point with band energies, 5 runs (12 atoms, 280 k-points, spin-polarised): from 44 s to 67 s (both of those: bands at 320 k-points) on 16 vCPUs (AMD EPYC), summing to 4.6 min.", "BoltzTraP2, band interpolation and Boltzmann transport (12 atoms, 6 bands, 684 irreducible k-points): 14 s on 4 vCPUs (AMD EPYC).", "Together these used 75 vCPU-minutes."]}}